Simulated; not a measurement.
{"film": "amorphous InGaZnO₄ (cooled at 270 K/ps)", "defect": "two H in an oxygen vacancy", "series": "Pairs of H in oxygen vacancies in amorphous InGaZnO₄ (cooled at 270 K/ps), from site to site", "method": "Plane-wave PAW DFT in our DFT code, at the one k-point (¼, ¼, ¼) and at the film's own fixed lattice. r²SCAN found the structures, with the middle of a smooth cutoff at 330 eV in the searches and then at 540 eV. HSE06, DD-PBE0 and HISS are single points at those structures, at 510 eV. DD-PBE0 has 1/ε∞ = 0.279 of exact exchange, by the film's calculated ε∞, and HISS is a double range-separated hybrid. An even number of electrons was relaxed without spin, and then tested for a lower magnetic state in r²SCAN, but in the hybrids only at saddles with a narrow gap. \"HSE06, relaxed\" is no single point, but has each structure converged again in HSE06. At each charge DFT relaxed starting structures about the site, and for a full shell that stayed there a learned potential proposed more. The lowest form at the site was taken, which needn't be the lowest in the cell. Where hops were searched, it then settled, step by step, into any lower minimum that it reaches with its electrons kept, either over less than 0.2 eV or, if that minimum is no hop away, by a way no higher than its lowest hop. Values are for the settled form unless they say otherwise. At charge 0 only forms with both H on metals were searched, and others may lie lower. At +2, which was searched less widely, the pair is H₂, or one H on metal with a hydroxyl near it. A hop moves an O or H by over 1.5 Å to another site, or changes what an H is bonded to. It keeps any trapped electrons at every minimum and saddle on its way, and in r²SCAN has a barrier back of at least 0.15 eV. Its barrier is r²SCAN's highest saddle over the start, with no zero-point energy or correction for images. Where it has several, those within 0.1 eV of that one were tested too, and some lower ones, as where its prefactor is large. Its rate adds the waiting time over any of them that lengthens the wait by a quarter or more in some method. An untested one may still be the slowest. A rate is along that one way, and counts no time in any minimum but the start. A hop's end may fall further. A single hop may be undone, so these aren't the activation energies of diffusion. Climbing-image nudged elastic bands (NEBs) ran towards the likeliest neighbouring minima. A saddle was sought at each hump, and any that converged was relaxed down both sides, until saddles, or NEBs with no hump, joined the two ends, or a few rounds had run. The lowest hops found are given, with each sort of end in turn. Rates are from harmonic transition-state theory with quantum modes and no thermal expansion, times Skodje and Truhlar's tunnelling factor for a parabolic barrier. A prefactor is one saddle's rate divided by exp(−barrier/kT), so it includes the zero-point energy, which the barrier leaves out. Every method's rate has r²SCAN's prefactor, in which any other mode within 15 cm⁻¹ of zero counts as 15. The modes are the whole cell's, at the lower cutoff. Structures and charges are r²SCAN's. In, Ga and Zn count as bonded to O within 2.65, 2.35 and 2.5 Å, and to H within 2.45, 2.2 and 2.25. A bond to O is broken or made if it passes that by 0.15 Å on both sides. Coordinates are in Å from the O, the vacant site, the H or the middle of two H.", "film's_making": "The film is modelled by 8 cubic, periodic and stoichiometric cells of 168 atoms, with no surface and no hydrogen of their own. A learned potential cooled each from a melt, at 270 K/ps from 1,900 to 700 K, at no pressure. r²SCAN relaxed the cells to zero pressure, though a cube keeps a shear stress of about 1 GPa, and aged them: it put a vacancy (neutral, and +2) or a proton at each O, or a hydride beside each metal atom, relaxed, undid that and relaxed again, and kept any form that was over 0.04 eV lower with no O–O or metal–metal bond. A wider search can still find lower ones. A sputtered or ALD film isn't made so, and its structure may differ.", "known_errors": "At 34 sites r²SCAN's search was repeated with twice the effort and another seed. Of their 50 lowest barriers, 37 stayed within 0.05 eV. The rest moved by a median of 24%, and three several-fold, mostly as the defect began in another form. At the full cutoff and with opposite finite differences, 12 hops' r²SCAN prefactors moved by 0.08 of a decade (root mean square; 20%), but the harmonic approximation itself wasn't tested. Converged again in cells eight times as large, in r²SCAN at the lower cutoff, 61 barriers moved by 0.10 eV (root mean square; 12% of their mean), and most where the defect rearranges the film widely. Nine more had saddles whose filled level lay over r²SCAN's conduction edge or within 0.3 eV of it, and at least four of those ionised. Even with their electrons kept at the defect, the nine fell by 25% on average (17% in HSE06 at those structures), and two by over 75%. At the same structures, 31 r²SCAN barriers differed in VASP by 0.05 eV (root mean square; 6%). Against the RPA at the same structures, 36 barriers of defects with H were on average 12% lower in r²SCAN, and 7 to 8% in HSE06 and DD-PBE0, while HISS's scattered by 12%. For 24 of bare vacancies, the root mean square difference was 5% in HSE06 and DD-PBE0, 10% in r²SCAN and 14% in HISS.", "lab_check": "We found no measured barrier or rate that is known to be this defect's, so these values are unchecked. Models of films' anneals and transistors' drift that were built on like calculations have missed their tests against measurements.", "cell": {"atoms": "In24 Ga24 Zn24 O96", "side_Å": 12.87, "film's_density_g/cm³": 5.75}, "site": "cell 4, site 79 (InGaZn2), an O that was chosen at random, apart from its cell's others", "charges": [{"charge": "0", "start": {"vacant_O_site_in_the_perfect_film": {"its_metals_(and_how_many_O_each_has)": "Ga at 1.84 Å (4 O), Zn at 2.05 Å (4 O), In at 2.14 Å (6 O), Zn at 2.18 Å (4 O)", "Bader_charge_e": -1.32, "electron's_potential_energy_over_the_mean_at_O_eV": -0.22}, "hydrogen_is": "two H on metals", "hydrogen": [{"nearest_O_Å": 2.476, "its_metals": "Zn at 1.75 Å (3 O), Zn at 1.78 Å (3 O), Ga at 2.05 Å (3 O)", "other_H_Å": 2.199, "Bader_charge_e": -0.5}, {"nearest_O_Å": 2.531, "its_metals": "Ga at 1.67 Å (3 O), In at 1.88 Å (5 O)", "other_H_Å": 2.199, "Bader_charge_e": -0.44}]}, "search": "31 relaxations at neighbouring places, 17 NEBs and 22 saddles", "ionising": "It can give electrons to the conduction band, as it becomes one H on metal and a hydroxyl. In r²SCAN the lowest such way found has its top 1.34 eV over the start. That is only an upper bound, and has no rate, since the band lies well over its true edge at this k-point.", "hops": [{"hop": "H moves among the metals", "saddles_on_the_way": 1, "H_moves_Å": [4.14, 1.02], "film's_change": {"furthest_move": "Zn by 1.56 Å", "move_over_0.5_Å": "1 Zn", "bonds_broken": "1 Zn–O", "bonds_made": "1 Zn–O"}, "saddle": {"its_unstable_mode_moves_most": "H", "hydrogen": [{"nearest_O_Å": 2.484, "its_metals": "Zn at 1.69 Å (3 O), Zn at 1.69 Å (3 O)", "other_H_Å": 2.545, "Bader_charge_e": -0.43}, {"nearest_O_Å": 2.685, "its_metals": "Ga at 1.63 Å (3 O), In at 2.01 Å (5 O)", "other_H_Å": 2.545, "Bader_charge_e": -0.47}], "atoms_within_3.5_Å_of_the_moving_H_xyz": "H 0.00 0.00 0.00; Zn 0.12 1.66 0.27; Zn -0.01 -1.24 -1.15; O -1.95 -1.31 -0.80; H 2.39 -0.76 -0.46; O 0.31 1.45 2.19; O 1.04 2.02 -1.41; O 0.69 -0.30 -2.74; O -1.26 -1.07 2.32; Zn -2.77 -0.99 0.92; In 2.53 0.55 -1.97; Zn -0.26 1.46 -2.99; O 1.28 -2.84 1.24; Ga 2.74 -1.81 0.73; Ga -0.95 0.56 3.23; O 0.11 -3.18 -1.31", "imaginary_wavenumber_cm⁻¹": 72}, "end": {"hydrogen_is": "two H on metals", "hydrogen": [{"nearest_O_Å": 2.463, "its_metals": "Zn at 1.56 Å (3 O), In at 2.06 Å (5 O)", "other_H_Å": 5.033, "Bader_charge_e": -0.41}, {"nearest_O_Å": 2.731, "its_metals": "Ga at 1.65 Å (3 O), In at 2.12 Å (5 O)", "other_H_Å": 5.033, "Bader_charge_e": -0.49}]}, "end_over_the_start_eV": {"r²SCAN": -0.5, "HSE06": -0.48, "DD-PBE0": -0.48, "HISS": -0.53, "HSE06, relaxed": -0.48}, "barrier_eV": {"r²SCAN": 0.52, "HSE06": 0.63, "DD-PBE0": 0.65, "HISS": 0.7, "HSE06, relaxed": 0.64}, "barrier's_range_across_methods": {"eV": 0.17, "percent_of_their_mean": 28}, "zero-point_change_eV": -0.03, "rates": {"100 °C": {"prefactor_THz": 7.3, "log10_of_the_rate_per_second": {"r²SCAN": 5.8, "HSE06": 4.3, "DD-PBE0": 4.1, "HISS": 3.5, "HSE06, relaxed": 4.3}, "range_in_decades": 2.4, "H's_rate_over_D's": 1.1}, "250 °C": {"prefactor_THz": 6.4, "log10_of_the_rate_per_second": {"r²SCAN": 7.8, "HSE06": 6.7, "DD-PBE0": 6.6, "HISS": 6.1, "HSE06, relaxed": 6.7}, "range_in_decades": 1.7, "H's_rate_over_D's": 1.1}, "400 °C": {"prefactor_THz": 6.1, "log10_of_the_rate_per_second": {"r²SCAN": 8.9, "HSE06": 8.0, "DD-PBE0": 7.9, "HISS": 7.6, "HSE06, relaxed": 8.0}, "range_in_decades": 1.3, "H's_rate_over_D's": 1.0}}}, {"hop": "from two H on metals to one H on metal and a hydroxyl", "saddles_on_the_way": 1, "H_moves_Å": [0.24, 2.76], "film's_change": {"furthest_move": "O by 0.50 Å", "bonds_broken": "1 In–O and 2 Ga–O", "bonds_made": "2 Zn–O"}, "saddle": {"its_unstable_mode_moves_most": "H", "hydrogen": [{"nearest_O_Å": 2.464, "its_metals": "Zn at 1.78 Å (3 O), Zn at 1.85 Å (3 O), Ga at 1.91 Å (3 O)", "other_H_Å": 3.06, "Bader_charge_e": -0.51}, {"nearest_O_Å": 1.382, "next_O_Å": 2.42, "between_those_O_Å": 2.81, "nearest_O's_metals": "Ga at 1.84 Å (4 O), Zn at 1.99 Å (4 O), In at 2.48 Å (6 O)", "its_metals": "Ga at 1.99 Å (3 O), In at 2.15 Å (5 O)", "other_H_Å": 3.06, "Bader_charge_e": -0.01}], "atoms_within_3.5_Å_of_the_moving_H_xyz": "H 0.00 0.00 0.00; O 1.32 -0.22 -0.36; Ga -1.36 -0.87 1.16; In -1.39 1.11 -1.22; O -0.34 -2.37 0.38; Ga 1.79 1.39 -1.11; O 0.37 2.48 -0.69; In 0.41 -2.12 -1.66; O -0.59 -0.58 -2.65; O -0.93 0.13 2.70; H -2.99 -0.03 0.63; Zn 3.15 -1.00 -0.28", "imaginary_wavenumber_cm⁻¹": 1353}, "end": {"hydrogen_is": "one H on metal and a hydroxyl", "hydrogen": [{"nearest_O_Å": 2.4, "its_metals": "Zn at 1.73 Å (3 O), Zn at 1.74 Å (3 O), Ga at 2.08 Å (3 O)", "other_H_Å": 4.936, "Bader_charge_e": -0.5}, {"nearest_O_Å": 0.973, "next_O_Å": 2.25, "between_those_O_Å": 2.83, "nearest_O's_metals": "Ga at 1.84 Å (4 O), Zn at 1.98 Å (4 O)", "other_H_Å": 4.936, "Bader_charge_e": 0.62}], "trapped_electrons": {"of_the_highest_filled_level": "In with 5 O has 17% (and gains 0.56 e), Ga with 3 O has 16% (and gains 0.65 e)", "closest_of_those_metals": "In–Ga at 2.80 Å, against 3.60 in the perfect film"}}, "end_over_the_start_eV": {"r²SCAN": -0.2, "HSE06": -0.32, "DD-PBE0": -0.3, "HISS": -0.18, "HSE06, relaxed": -0.33}, "barrier_eV": {"r²SCAN": 0.95, "HSE06": 0.98, "DD-PBE0": 1.03, "HISS": 1.23, "HSE06, relaxed": 0.98}, "barrier's_range_across_methods": {"eV": 0.28, "percent_of_their_mean": 27}, "zero-point_change_eV": -0.11, "rates": {"100 °C": {"prefactor_THz": 1900.0, "log10_of_the_rate_per_second": {"r²SCAN": 2.4, "HSE06": 2.1, "DD-PBE0": 1.4, "HISS": -1.3, "HSE06, relaxed": 2.1}, "range_in_decades": 3.7, "H's_rate_over_D's": 5.6}, "250 °C": {"prefactor_THz": 400.0, "log10_of_the_rate_per_second": {"r²SCAN": 5.4, "HSE06": 5.2, "DD-PBE0": 4.7, "HISS": 2.8, "HSE06, relaxed": 5.2}, "range_in_decades": 2.7, "H's_rate_over_D's": 2.6}, "400 °C": {"prefactor_THz": 230.0, "log10_of_the_rate_per_second": {"r²SCAN": 7.2, "HSE06": 7.0, "DD-PBE0": 6.7, "HISS": 5.2, "HSE06, relaxed": 7.0}, "range_in_decades": 2.1, "H's_rate_over_D's": 2.0}}}, {"hop": "from two H on metals to H₂", "saddles_on_the_way": 1, "H_moves_Å": [1.12, 2.41], "film's_change": {"furthest_move": "Zn by 0.53 Å", "move_over_0.5_Å": "1 Zn"}, "saddle": {"its_unstable_mode_moves_most": "H", "hydrogen": [{"nearest_O_Å": 2.339, "its_metals": "Zn at 1.77 Å (3 O), Zn at 1.86 Å (3 O)", "other_H_Å": 1.035, "Bader_charge_e": -0.33}, {"nearest_O_Å": 2.573, "its_metals": "Ga at 1.77 Å (3 O), In at 2.19 Å (5 O), Zn at 2.24 Å (3 O)", "other_H_Å": 1.035, "Bader_charge_e": -0.19}], "atoms_within_3.5_Å_of_the_moving_H_xyz": "H 0.00 0.00 0.00; H -0.99 -0.02 0.29; Ga 1.24 -0.98 0.80; In 1.00 1.08 -1.62; Zn -1.69 -0.71 -1.29; Zn -1.80 1.56 0.36; O -0.23 -2.10 1.47; O -0.71 2.43 -1.02; O 1.60 0.10 2.28; O -0.84 0.32 -2.67; O -1.60 -2.58 -1.10; O -3.19 0.36 -0.43; O 2.16 -2.42 0.02; O -1.39 1.95 2.22; In 0.63 2.00 2.76", "imaginary_wavenumber_cm⁻¹": 744}, "end": {"hydrogen_is": "H₂", "hydrogen": [{"nearest_O_Å": 2.121, "its_metals": "Zn at 2.04 Å (3 O)", "other_H_Å": 0.754, "Bader_charge_e": 0.03}, {"nearest_O_Å": 2.409, "its_metals": "Zn at 2.10 Å (3 O), Ga at 2.15 Å (3 O)", "other_H_Å": 0.754, "Bader_charge_e": -0.1}], "trapped_electrons": {"of_the_highest_filled_level": "Ga with 3 O has 21% (and gains 0.69 e), In with 5 O has 15% (and gains 0.47 e)", "closest_of_those_metals": "Ga–In at 2.90 Å, against 3.60 in the perfect film"}}, "end_over_the_start_eV": {"r²SCAN": 0.63, "HSE06": 0.67, "DD-PBE0": 0.71, "HISS": 0.88, "HSE06, relaxed": 0.66}, "barrier_eV": {"r²SCAN": 1.3, "HSE06": 1.39, "DD-PBE0": 1.45, "HISS": 1.63, "HSE06, relaxed": 1.39}, "barrier's_range_across_methods": {"eV": 0.34, "percent_of_their_mean": 24}, "zero-point_change_eV": -0.08, "rates": {"100 °C": {"prefactor_THz": 170.0, "log10_of_the_rate_per_second": {"r²SCAN": -3.3, "HSE06": -4.6, "DD-PBE0": -5.3, "HISS": -7.8, "HSE06, relaxed": -4.6}, "range_in_decades": 4.6, "H's_rate_over_D's": 2.0}, "250 °C": {"prefactor_THz": 95.0, "log10_of_the_rate_per_second": {"r²SCAN": 1.5, "HSE06": 0.6, "DD-PBE0": 0.0, "HISS": -1.8, "HSE06, relaxed": 0.6}, "range_in_decades": 3.3, "H's_rate_over_D's": 1.6}, "400 °C": {"prefactor_THz": 74.0, "log10_of_the_rate_per_second": {"r²SCAN": 4.2, "HSE06": 3.4, "DD-PBE0": 3.0, "HISS": 1.6, "HSE06, relaxed": 3.4}, "range_in_decades": 2.5, "H's_rate_over_D's": 1.5}}}]}], "note_on_the_runs": "A run of rough relaxations has up to four, with the time of all and the steps of the longest.", "run_times": ["rough r²SCAN relaxations of a search, in our DFT code, 8 runs (169 atoms): 323 to 622 s each on 8 vCPUs (AMD EPYC).", "rough r²SCAN bands, with their saddles and descents, in our DFT code, 17 runs (169 atoms): 160 to 2,903 s each on 8 vCPUs (AMD EPYC, Intel Xeon).", "r²SCAN saddle search and single point, in our DFT code, 4 runs (169 atoms): 220 to 260 s each on 8 vCPUs (AMD EPYC).", "single points in HSE06, DD-PBE0, HISS, with the search for lower states, in our DFT code, 6 runs (169 atoms): 37 to 99 s each on one H200.", "HSE06 saddle search and single point, in our DFT code, 3 runs (169 atoms): 31 to 38 s each on one H200.", "r²SCAN relaxation and single point, in our DFT code, 3 runs (169 atoms): 165 to 239 s each on 8 vCPUs (AMD EPYC).", "HSE06 relaxation and single point, in our DFT code, 3 runs (169 atoms): 21 to 23 s each on one H200.", "the whole cell's rough r²SCAN force constants, by finite differences, in our DFT code, 4 runs (169 atoms): 165 to 214 s each on one H200."]}